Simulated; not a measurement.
{"reaction": "Hf(CH3O)3Cp + B(OH)(OSiH3)2 → Hf(OB(OSiH3)2)(CH3O)3 + CpH", "site": "B(OH)(OSiH3)2 stands for boron's hydroxyl. The surface is silica.", "what": "Exchange. It breaks Hf–C and H–O, and makes Hf–O and H–C.", "abbreviations": {"CpH": "cyclopentadiene, C5H6", "Cp": "cyclopentadienyl, C5H5"}, "about": "In area-selective deposition, unwanted growth often starts at a few sites or flaws of the surface that should stay bare. This is one first reaction at such a site, of a precursor, a fragment of one, an inhibitor, a co-reactant or a by-product. The second reactant is a small molecule that stands for one site of a surface, and its other groups only cap the bonds that would go on into the solid. It's free in the gas, so it lacks the solid's stiffness, crowding and neighbouring sites, and a cap that bends round and binds can set a value or a trend. Each molecule is taken as a monomer, though some dimerise, as many of Al's do. The entropies and rates are those of two free molecules, so they don't give a chance of sticking to a surface. The reaction was listed by rule, so the same pair may react faster in another way, and its molecules may never have been made. A complex may be held by a cap, and needn't be the lowest. Formulas show which atoms were joined at the start, and no multiple bonds.", "method": {"program": "PySCF 2.15.1, in Gaussian basis sets with density fitting. Elements beyond Kr have scalar-relativistic core potentials, and lighter ones no relativity.", "search": "The learned potential OrbMol-v2 searched each molecule's shapes, conformers and spins. It sought the path from random guesses with the bonds half made, and by drawing the free molecules together, and followed each saddle down on both sides. Isomers of one complex are taken to interconvert freely.", "structures": "The lowest few forms of each molecule and the lowest path's saddles were relaxed in ωB97X-D3(BJ), in def2-TZVP with def2-SVP on C and H. So were that path's intermediates, and the reactants' complex and the deepest one where the potential binds them by over 34 kJ/mol, in one whole spin. That functional also gave the harmonic vibrations (by finite differences), the dipoles, the Mayer bond orders and the Hirshfeld charges, whose free atoms are spherical, spin-restricted Hartree–Fock ones.", "energies": "Single points on those structures in def2-TZVPD, with no counterpoise correction. ωB97M-V is the main method, and each molecule has the spin that is lowest in it. Open shells are unrestricted, and so is a singlet saddle, pair's complex or molecule with a partly filled d shell, where ωB97X-D3(BJ) finds that lower. Those states were tested for stability only in that functional, from which the others start. The d⁰ molecules of Cr, Ru and Os were tested too, unless a doubt says otherwise, but are taken as open shells only where all four functionals prefer that by 8 kJ/mol or more, since exact exchange favours it. Other singlet molecules are restricted and untested. r²SCAN has no exact exchange, and usually puts barriers too low. Spin–orbit coupling is left out, but for the levels of free O, OH and halogen atoms, which are from separate first-order PBE0 runs in our DFT code.", "thermal_terms": "Ideal gases at 1 bar, of rigid rotors with unscaled harmonic vibrations, each in one conformer. The entropy of modes under about 100 cm⁻¹ is damped by Grimme's formula. All the methods share these terms.", "rates": "Transition-state theory from the free reactants over each saddle, with Eckart's tunnelling. That is in series with their meeting, as hard spheres 5 Å across, and with the products' parting, by detailed balance with such a meeting (or for a single product, with its falling apart at kT/h). They're forward rates, in the limit of high pressure, with any complex in a steady state. An error of 10 kJ/mol changes one eightfold at 300 °C. The shared entropies' error can be tenfold too, and isn't in the spread."}, "known_errors": ["Against measurements on small molecules, ωB97M-V missed three of our five marks. Its reaction enthalpies are off by 7 kJ/mol on average (8%) in 27 cases with no transition metal, which passed, and by 20 (24%) in 14 with one, which missed. Its 16 rates of abstraction are off threefold on average, which passed. Its 12 other rates are off twentyfold, and their changes between like cases by 106%, which missed. The worst are its only two of transition metals: Ti(NMe2)4 with NH3 is ten million times too slow, for no known reason, and Fe(CO)4 with H2, which changes spin, 20,000 times too fast. Its 20 activation energies are off by 7 kJ/mol (42%), which missed. In that order CCSD(T), which lacks that Ti case, is off by 6%, 16%, elevenfold, eightfold and 21%. Four more cases have no calculated rate. Nearly all the rates are of silanes and germanes, and none is of Mo, W, Ru, Rh or Ir, nor of an exchange between centres, a silylation, an addition to an oxo or a transfer of O.", "In 47 random cases with a rate, most of them small, a separate search from other random starts gave one over ten times higher in 1 (2%), by 300,000 times, and over ten times lower in 2.", "DFT refines only the potential's lowest saddle for a stage, unless that fails. ", "No site's model was checked against a measurement on a surface. So a small difference between two sites may be chance."], "molecules": {"Hf(CH3O)3Cp": {"spin": "singlet", "reacting_bonds": ["Hf–C 2.51 Å, order 0.32; summed over that group's 5 donor atoms, 1.56"], "charges_e": ["Hf +0.73"], "dipole_D": 1.52, "symmetry_number": 1}, "B(OH)(OSiH3)2": {"spin": "singlet", "reacting_bonds": ["H–O 0.96 Å, order 0.91"], "dipole_D": 0.68, "symmetry_number": 1}, "Hf(OB(OSiH3)2)(CH3O)3": {"spin": "singlet", "reacting_bonds": ["Hf–O 1.97 Å, order 0.84"], "charges_e": ["Hf +0.90"], "dipole_D": 3.54, "symmetry_number": 1}, "CpH": {"spin": "singlet", "reacting_bonds": ["H–C 1.11 Å, order 0.92"], "dipole_D": 0.49, "symmetry_number": 2}}, "reaction_enthalpy_at_298_K_kJ_mol": {"ωB97M-V": -1.5, "PW6B95-D3(BJ)": 1.6, "PBE0-D3(BJ)": 0.9, "r²SCAN-D4": -2.1, "range": "3.7 kJ/mol, of values near zero", "signs": "too near zero to tell"}, "of_which_zero_point_kJ_mol": -4.6, "reaction_entropy_at_298_K_J_mol_K": 11.0, "ωB97M-V_reaction_free_energy_at_1_bar_kJ_mol": {"100 °C": -5.0, "200 °C": -5.0, "300 °C": -4.9, "400 °C": -4.5}, "paths": [{"whole_spin": "singlet", "tries": 224, "path": "The lowest found. A lower one may exist.", "stages": [{"saddle_between": "the reactants' complex and the products' complex, by descents on the potential, whose saddle is like this one", "imaginary_mode_cm-1": "1370i", "enthalpy_over_the_free_reactants_at_298_K_kJ_mol": {"ωB97M-V": 45.5, "PW6B95-D3(BJ)": 48.2, "PBE0-D3(BJ)": 43.0, "r²SCAN-D4": 31.4, "range": "16.8 kJ/mol, 40% of their mean size", "signs": "agree"}, "of_which_zero_point_kJ_mol": -12.5, "entropy_at_298_K_J_mol_K": -203.7, "parting": ["Hf–C 2.69 Å, order 0.28; summed over that group's 5 donor atoms, 0.43", "H–O 1.24 Å, order 0.39"], "forming": ["Hf–O 2.21 Å, order 0.50", "H–C 1.43 Å, order 0.45"], "other_bonds_between_the_two": ["Hf–O 2.40 Å, order 0.20"], "charge_on_the_first_reactants_atoms_e": 0.0, "structure_Å": "Hf 0.00 0.00 0.00; C 1.07 -0.23 3.00; H 0.83 0.79 3.37; H 2.17 -0.28 2.84; H 0.81 -0.95 3.80; O 0.38 -0.53 1.83; C 2.80 0.43 -1.67; H 3.23 -0.56 -1.89; H 2.43 0.86 -2.62; H 3.61 1.08 -1.30; O 1.77 0.34 -0.73; C -1.07 -2.83 -1.33; H -1.39 -2.62 -2.37; H -1.92 -3.29 -0.80; H -0.26 -3.57 -1.37; O -0.65 -1.67 -0.69; C -0.59 2.37 -2.22; H 0.36 2.90 -2.32; C -0.78 0.95 -2.39; H -0.03 0.24 -2.76; C -2.13 0.66 -2.21; H -2.60 -0.32 -2.29; C -2.80 1.87 -1.81; H -3.88 2.01 -1.78; C -1.82 2.93 -1.91; H -2.01 3.99 -1.72; O -1.72 1.30 0.53; H -2.39 1.52 -0.49; B -1.02 2.42 0.90; O 0.35 2.19 0.91; Si 1.77 3.06 0.86; H 2.83 2.20 1.45; H 2.09 3.41 -0.54; H 1.59 4.29 1.66; O -1.53 3.61 1.28; Si -3.07 4.23 1.30; H -4.06 3.18 0.97; H -3.32 4.76 2.66; H -3.14 5.32 0.31"}], "lowest_complexes_found": [{"what": "the reactants' complex", "enthalpy_over_the_free_reactants_at_298_K_kJ_mol": {"ωB97M-V": -83.5, "PW6B95-D3(BJ)": -74.1, "PBE0-D3(BJ)": -74.7, "r²SCAN-D4": -75.7, "range": "9.4 kJ/mol, 12% of their mean size", "signs": "agree"}, "entropy_at_298_K_J_mol_K": -217.7, "parting": ["Hf–C 2.49 Å, order 0.36; summed over that group's 5 donor atoms, 1.71", "H–O 0.96 Å, order 0.89"], "forming": ["Hf–O 2.28 Å, order 0.35", "H–C 2.96 Å, order 0.00"], "other_bonds_between_the_two": ["O–B 1.52 Å, order 0.73"], "charge_on_the_first_reactants_atoms_e": 0.24}]}], "rates": {"°C": [100, 200, 300, 400], "log10_rate_constant_cm3_per_molecule_and_s": {"ωB97M-V": [-22.9, -21.7, -20.8, -20.1], "PW6B95-D3(BJ)": [-23.3, -22.0, -21.0, -20.3], "PBE0-D3(BJ)": [-22.6, -21.4, -20.6, -19.9], "r²SCAN-D4": [-21.0, -20.1, -19.5, -19.0], "range": [2.3, 1.9, 1.5, 1.3]}, "ωB97M-V_log10_chance_per_collision": [-13.3, -12.1, -11.3, -10.6], "ωB97M-V_limited_at_300_°C_by": "a saddle", "ωB97M-V_tunnelling_factor_at_the_highest_saddle": [3.8, 2.2, 1.7, 1.5]}, "doubts": ["Some of these results are doubtful; see the notes after them."], "notes_on_the_results": {"doubts": ["The highest saddle is also held by another of the model's groups (Hf–O 2.40 Å, order 0.20). Unless that is a neighbouring group of the site itself, a surface may not offer it, so the saddle may lie too low.", "On the potential the singlet saddle's descent towards the reactants stops in a strained form, about 41 kJ/mol over them. The way between the two wasn't sought, so the barrier may be higher."]}, "run_times": ["search over shapes, conformers and spins, with the learned potential OrbMol-v2, 2 runs (26 to 28 atoms): 138 to 148 s each on 16 vCPUs (AMD EPYC).", "ωB97X-D3(BJ) relaxations and vibrations, and single points in four functionals, in PySCF (26 atoms): 2,390 s on 16 vCPUs (AMD EPYC).", "search over shapes, conformers and spins, with the learned potential OrbMol-v2, 2 runs (11 to 13 atoms): 20 to 47 s each on 4 vCPUs (AMD EPYC).", "ωB97X-D3(BJ) relaxations and vibrations, and single points in four functionals, in PySCF (13 atoms): 347 s on 8 vCPUs (AMD EPYC).", "ωB97X-D3(BJ) relaxations and vibrations, and single points in four functionals, in PySCF (28 atoms): 2,659 s on 32 vCPUs (Intel Xeon).", "ωB97X-D3(BJ) relaxations and vibrations, and single points in four functionals, in PySCF (11 atoms): 154 s on 4 vCPUs (AMD EPYC).", "search for a reaction's path, with the learned potential OrbMol-v2, 2 runs (39 atoms): 2,597 to 3,125 s each on 16 vCPUs (AMD EPYC).", "ωB97X-D3(BJ) saddle search and vibrations, and single points in four functionals, in PySCF (39 atoms): 10,043 s on 32 vCPUs (AMD EPYC).", "ωB97X-D3(BJ) relaxation of a complex, its vibrations, and single points in four functionals, in PySCF (39 atoms): 10,744 s on 32 vCPUs (AMD EPYC)."]}